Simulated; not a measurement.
{"title": "Ordered monolayers of R–Si(OH)₃ (R = 11-aminoundecyl) on 4H-SiC(0001), with one OH on each top Si atom", "method": "Plane-wave PAW DFT in VASP 6.6.1, at 0 K with no vibrations. rev-vdW-DF2 relaxed the structures, and r²SCAN+rVV10, optB88-vdW and BEEF-vdW are single points on those. The three vdW-DFs use VASP's recommended PAW datasets at 500 eV, and r²SCAN+rVV10 harder ones at 600 eV. The single points have real-space projectors, a dipole correction and on a metal a finer mesh of k-points than the relaxations. Smearing is Gaussian, of 0.15 eV on a metal and otherwise 0.03, and energies are extrapolated to none. At each density, rigid molecules with extended chains were packed from random starts, the learned potential PET-MAD-S with D3 relaxed and varied the best of those, and DFT relaxed the lowest few. The free molecule is the lowest of up to four conformers, with its chain extended.", "known_errors": "This kind of calculation missed our marks against measured monolayers, each of which was compared at its measured density, or else at the one with the lowest energy per molecule. For 33 layers the change of work function was off by 0.5 to 0.6 eV (69 to 87%, by the functional), mostly too negative, which is about as poor as guessing one value. Only 8 of those were measured from a clean face, and there rev-vdW-DF2 was off by 0.4 eV (56%). The tilts of 22 were off by 23° (109%), mostly too large. The thicknesses of 13 were off by 18%, and the densities of 18 by 19%, both mostly too small. The energies are unchecked. A second, harder search of 55 random layers found a packing over 0.1 eV lower for 3 of them, by up to 0.3 eV (16%). It moved their changes of work function, which depend strongly on the packing, by about 0.14 eV (12%) on average, and by up to 1.6 eV. Finer k-points moved 16 layers' energies by at most 0.02 eV (0.3% on average). The layer is a perfect crystal with at most three molecules in its cell, on a flat face. So small a cell can space the heads unevenly, which overstates a layer's crowding. A real layer has disordered chains, domains and pinholes, and may rebuild the face, as thiolates do on Cu, Ag and Au by binding adatoms. The search started from the stated form of the head, with acidic protons free to move, so another form may be lower. No barrier to forming the layer, or to its falling apart, was calculated. The energies leave out the entropy that a gas loses on binding, and any solvent, so they don't by themselves say which density forms. Its silanols aren't condensed with each other, as a real silane layer's partly are.", "face": {"name": "4H-SiC(0001), with one OH on each top Si atom", "made": "The slab was cut from the bulk crystal, with 4 bilayers and an H-capped back. The lowest bilayer and its H are held. The best arrangements from annealing with the learned potential PET-MAD-S were at most 0.01 eV lower in DFT. It keeps the lattice constants of r²SCAN+rVV10, and was relaxed again in each layer's own cell.", "reference": "In some cells the clean face takes another form, which in rev-vdW-DF2 lowers its energy by 0.17 eV per nm², and changes its work function by +0.25 eV. The energies and changes of work function all count from that form, whose gain per area and vacuum level are from runs in one such cell.", "caveat": "The full, ordered layer is an idealised ending. It ends on a hexagonally stacked bilayer, which is one of this polytype's two sorts of terrace."}, "molecule": {"formula": "C₁₁H₂₇NO₃Si", "smiles": "O[Si](O)(O)CCCCCCCCCCCN", "R": "11-aminoundecyl"}, "equation": "O–H* + R–Si(OH)₃ → O–Si(OH)₂R* + H₂O", "notation": "* marks what is on the face, and a negative energy is downhill from the clean face and the gas. A tilt is from the face's normal, and the thickness runs from the clean face's highest atom to each molecule's highest, both other than H, and is averaged over the cell's molecules. The change of work function is that of the vacuum level over the face, against that under the slab. It leaves out band bending.", "layers": [{"molecules_per_nm²": 4.88, "area_per_molecule_Å²": 20.5, "molecules_in_the_cell": 2, "k_points": "2×3", "energy_of_the_equation_per_molecule_eV": {"rev-vdW-DF2": -0.78, "r²SCAN+rVV10": -0.85, "optB88-vdW": -1.26, "BEEF-vdW": -0.03}, "energy_per_area_in_rev-vdW-DF2_eV_per_nm²": -3.8, "change_of_work_function_eV": {"rev-vdW-DF2": 0.17, "r²SCAN+rVV10": 0.18, "optB88-vdW": 0.18, "BEEF-vdW": 0.19}, "tilt_of_each_tail_degrees": [25, 28], "thickness_Å": 15.7, "gauche_bonds_within_the_cell's_tails": 0, "each_molecule's_bonds_to_the_face_Å": ["Si–O 1.63", "Si–O 1.67"], "packings_relaxed_with_the_potential": 80, "DFT's_other_packings_above_it_eV_per_molecule": [0.0, 0.08]}, {"molecules_per_nm²": 4.07, "area_per_molecule_Å²": 24.6, "molecules_in_the_cell": 1, "k_points": "4×4", "energy_of_the_equation_per_molecule_eV": {"rev-vdW-DF2": -1.3, "r²SCAN+rVV10": -1.39, "optB88-vdW": -1.82, "BEEF-vdW": -0.73}, "energy_per_area_in_rev-vdW-DF2_eV_per_nm²": -5.3, "change_of_work_function_eV": {"rev-vdW-DF2": -0.52, "r²SCAN+rVV10": -0.51, "optB88-vdW": -0.51, "BEEF-vdW": -0.49}, "tilt_of_each_tail_degrees": [43], "thickness_Å": 13.2, "gauche_bonds_within_the_cell's_tails": 0, "each_molecule's_bonds_to_the_face_Å": ["Si–O 1.66"], "packings_relaxed_with_the_potential": 80, "DFT's_other_packings_above_it_eV_per_molecule": [0.02, 0.06]}, {"molecules_per_nm²": 3.49, "area_per_molecule_Å²": 28.7, "molecules_in_the_cell": 2, "k_points": "2×3", "energy_of_the_equation_per_molecule_eV": {"rev-vdW-DF2": -1.28, "r²SCAN+rVV10": -1.33, "optB88-vdW": -1.77, "BEEF-vdW": -0.69}, "energy_per_area_in_rev-vdW-DF2_eV_per_nm²": -4.5, "change_of_work_function_eV": {"rev-vdW-DF2": 0.04, "r²SCAN+rVV10": 0.06, "optB88-vdW": 0.04, "BEEF-vdW": 0.04}, "tilt_of_each_tail_degrees": [50, 49], "thickness_Å": 11.8, "gauche_bonds_within_the_cell's_tails": 0, "each_molecule's_bonds_to_the_face_Å": ["Si–O 1.65", "Si–O 1.65"], "packings_relaxed_with_the_potential": 80, "DFT's_other_packings_above_it_eV_per_molecule": [0.1, 0.1]}], "between_the_densities": {"molecules_per_nm²_with_the_lowest_energy_per_molecule": {"rev-vdW-DF2": 4.07, "r²SCAN+rVV10": 4.07, "optB88-vdW": 4.07, "BEEF-vdW": 4.07}, "one_density_is_within_0.05_eV_of_the_lowest_in_every_method": true, "energy_of_each_added_molecule_eV": {"from 3.49 to 4.07 per nm²": {"rev-vdW-DF2": -1.4, "r²SCAN+rVV10": -1.8, "optB88-vdW": -2.1, "BEEF-vdW": -0.9}, "from 4.07 to 4.88 per nm²": {"rev-vdW-DF2": 1.9, "r²SCAN+rVV10": 1.8, "optB88-vdW": 1.5, "BEEF-vdW": 3.4}}, "note": "An added molecule's energy is a small difference between two layers, which magnifies their errors several times."}, "structure_of_one_layer": {"molecules_per_nm²": 4.07, "cell_Å": [[-2.663, -4.612, 0.0], [2.663, -4.612, 0.0], [0.0, 0.0, 48.0]], "atoms_Å": ["C 0.00 -6.15 2.10 held", "H 0.00 -6.15 1.00 held", "Si 0.89 -4.61 2.73 held", "C 0.89 -4.61 4.62", "Si 0.00 -6.15 5.26", "C -0.00 -6.15 7.16", "Si -0.88 -1.54 7.79", "C -0.88 -1.54 9.70", "Si 0.00 -6.14 10.27", "O -0.02 -6.01 11.94", "H -0.77 -5.41 12.18", "C 0.00 -3.08 2.10 held", "H 0.00 -3.07 1.00 held", "Si 0.89 -1.54 2.73 held", "C 0.89 -1.54 4.62", "Si 0.00 -3.07 5.26", "C 0.00 -3.07 7.15", "Si -0.89 -7.69 7.80", "C -0.89 -7.69 9.71", "Si -0.00 -3.08 10.34", "O -0.04 -3.10 11.99", "C 0.00 -0.00 2.10 held", "H 0.00 0.00 1.00 held", "Si -1.78 -3.08 2.73 held", "C -1.78 -3.07 4.62", "Si -0.00 0.00 5.26", "C -2.67 -4.61 7.15", "Si -0.89 -4.60 7.78", "C -0.89 -4.60 9.67", "Si -2.65 -4.62 10.31", "O -2.43 -4.63 11.95", "H 2.30 -5.06 12.63", "Si 0.09 -2.92 13.63", "O -0.60 -1.45 14.02", "O 1.70 -2.83 13.95", "C -0.67 -4.21 14.73", "C 0.03 -4.30 16.11", "C -0.45 -5.53 16.90", "C 0.38 -5.84 18.14", "C -0.02 -7.16 18.79", "C 0.85 -7.55 19.99", "C 0.46 -8.89 20.60", "C 1.33 -9.31 21.79", "C 0.92 -10.65 22.39", "C 1.80 -11.08 23.56", "C 1.39 -12.44 24.13", "N 2.30 -12.86 25.21", "H -1.54 -1.49 14.30", "H 2.22 -2.60 13.13", "H -0.65 -5.20 14.26", "H -1.74 -3.99 14.86", "H -0.13 -3.38 16.69", "H 1.13 -4.38 15.97", "H -1.52 -5.39 17.17", "H -0.43 -6.41 16.23", "H 1.45 -5.89 17.85", "H 0.30 -5.01 18.88", "H 0.02 -7.96 18.03", "H -1.08 -7.11 19.11", "H 0.80 -6.76 20.76", "H 1.91 -7.59 19.67", "H 0.50 -9.68 19.82", "H -0.61 -8.85 20.92", "H 1.28 -8.53 22.57", "H 2.38 -9.35 21.46", "H -0.13 -10.60 22.72", "H 0.96 -11.43 21.60", "H 2.86 -11.14 23.25", "H 1.75 -10.31 24.36", "H 1.44 -13.20 23.33", "H 0.32 -12.39 24.44", "H 2.20 -12.23 26.01", "H 2.04 -13.79 25.54"]}, "run_times": ["rev-vdW-DF2 relaxation of a molecule in VASP, with the learned potential PET-MAD-S choosing the steps, 4 runs (43 atoms): 396 to 907 s each on 32 vCPUs (AMD EPYC).", "single points of a molecule in VASP, in rev-vdW-DF2, optB88-vdW, BEEF-vdW (43 atoms): 570 s on 32 vCPUs (AMD EPYC).", "single points of a molecule in VASP, in r²SCAN+rVV10 (43 atoms): 577 s on 32 vCPUs (AMD EPYC).", "rev-vdW-DF2 relaxation of a molecule in VASP, with the learned potential PET-MAD-S choosing the steps (3 atoms): 206 s on 8 vCPUs (AMD EPYC).", "single points of a molecule in VASP, in rev-vdW-DF2, optB88-vdW, BEEF-vdW (3 atoms): 410 s on 8 vCPUs (AMD EPYC).", "single points of a molecule in VASP, in r²SCAN+rVV10 (3 atoms): 295 s on 8 vCPUs (AMD EPYC).", "search over packings with the learned potential PET-MAD-S and D3, 2 runs (135 to 157 atoms): 883 to 1,218 s each on 32 vCPUs (Intel Xeon).", "rev-vdW-DF2 relaxation in VASP, with the learned potential PET-MAD-S choosing the steps, 13 runs (55 to 157 atoms): 254 to 1,433 s each on 32 vCPUs (AMD EPYC, Intel Xeon).", "single points in VASP, in rev-vdW-DF2, optB88-vdW, BEEF-vdW, 5 runs (55 to 157 atoms): 317 to 548 s each on 32 vCPUs (AMD EPYC, Intel Xeon).", "single points in VASP, in r²SCAN+rVV10, 6 runs (33 to 157 atoms): 300 to 1,666 s each on 32 vCPUs (AMD EPYC, Intel Xeon).", "single points in VASP, in rev-vdW-DF2, with spin, 3 runs (73 to 157 atoms): 418 to 787 s each on 32 vCPUs (Intel Xeon).", "search over packings with the learned potential PET-MAD-S and D3 (73 atoms): 436 s on 16 vCPUs (Intel Xeon).", "rev-vdW-DF2 relaxation in VASP, with the learned potential PET-MAD-S choosing the steps, 2 runs (33 atoms): 391 to 777 s each on 16 vCPUs (AMD EPYC).", "single points in VASP, in rev-vdW-DF2, optB88-vdW, BEEF-vdW (33 atoms): 451 s on 16 vCPUs (AMD EPYC)."]}